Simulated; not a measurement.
{"material": "Fm-3m CrN(100) on P-1 Nb₂Se₉(001)", "family": "junctions of semiconductors and insulators", "design": {"substrate": "Nb2Se9", "film": "CrN", "fit": 1}, "method": "Our DFT code. r²SCAN+rVV10 with PAW at 480 eV and a dipole correction, on two stoichiometric slabs that meet at one interface, in vacuum. A metal's slab is about 12 Å thick, and another's about 18 to 22 Å, or less in the densest crystals. The learned potential PET-MAD, with D3, thins the strained film, relaxes each slab's far face, and searches the placings of a few stored endings. It moves a magnetic metal, and some other magnets, only as a whole, and those thin as a usual metal does. For up to three pairs of endings, DFT then relaxes up to 6 Å on each side of the interface, with the rest of the film rigid, and the same atoms of each slab alone. The values are those of the pair with the highest work of separation less the cost of its two cuts, which is the potential's less what the bare slabs gain in DFT. Band edges are the unstrained bulk crystals' in HSE06, plus spin–orbit shifts from r²SCAN in VASP where an element is as heavy as Cu (in a magnet, only with Se, Br, Te or I). They are lined up by the atoms' potentials in each slab's middle, and followed to the interface along any field there. Where a metal's carriers enter r²SCAN's own bands, they are read just behind the relaxed atoms. The crystals were relaxed once beforehand in VASP's r²SCAN+rVV10, and PET-MAD ranked their faces.", "check_against_measurements": {"summary": "The valence offsets were compared with published measurements on 103 pairs, whatever face was measured, and the conduction offsets on 40, many of them derived from measured gaps. They were 0.91 and 0.93 eV off (root mean square). Half of the valence offsets were within 0.38 eV, but 19 missed by over 1 eV, and the worst by 3.9 eV. Sorted afterwards, those with a face that is said to be made neutral by a partly filled plane, or with a warning of a field, did no better than predicting no change, and those with a gap of over 6 eV were about 1.2 eV off. The work and the dipole are unchecked. About a fifth of the library was added after this comparison: most of its magnets, ordered alloys and semimetals, every crystal of over 24 atoms, and those with Pr, Nd or a noble gas.", "properties": {"valence offset": {"bar": "missed, with a mean error in a change of 0.92 eV, against a bar of 0.35 and 1.76 for predicting no change", "least_change_taken_as_resolved": "0.95 eV"}, "conduction offset": {"bar": "missed, with a mean error in a change of 0.70 eV, against a bar of 0.35 and 1.42 for predicting no change", "least_change_taken_as_resolved": "0.95 eV"}}}, "known_limit": "Our DFT code often warns that a k-mesh, which is shifted off Γ, lacks the crystal's symmetry. For 107 bulk crystals with that warning, the HSE06 gaps were within 0.1 eV of VASP's. Its effect on the slabs is untested.", "no_result": "In the learned potential PET-MAD the two crystals' atoms mix at once, so the search found no abrupt interface.", "run_times": ["HSE06 band edges of a bulk crystal in our DFT code (4 atoms): 26 s on 16 vCPUs (Intel Xeon).", "r²SCAN+rVV10 potentials and edges of a bulk crystal in our DFT code, 2 runs (4 to 22 atoms): 5 to 24 s each on 16 vCPUs (AMD EPYC).", "HSE06 band edges of a bulk crystal in our DFT code (22 atoms): 25 s on 60 vCPUs (AMD EPYC)."]}